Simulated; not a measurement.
{"series": "Paramagnetic pairs with Ti on a site of Hf in hafnon, HfSiO₄, at the charge 0", "what_changes": "its partner (a small v is a vacancy)", "about": "These values are gathered from the members' own records, and the series may have further members that aren't given here. A pair of members is compared in the methods that have both. The methods disagree on it if two put it in opposite orders, each by more than any stated margin, and it's otherwise too close to tell if one is within that margin. Signs are counted likewise. A percentage is null where the mean size is within the margin. Agreement between methods doesn't show that they're right.", "quantities": [{"quantity": "the principal hyperfine coupling of ¹⁷⁷Hf, for the shell and along the axis where it's largest in HSE06, in MHz", "methods_and_checks": ["These are calculated by DFT in VASP, in HSE06, a dielectric-dependent PBE0, r²SCAN and PBEsol, all at HSE06's static structure, with no spin–orbit coupling. Even in the hybrids, a small isotropic part can be off by tens of per cent or more for that reason, as each record's tests on radicals show. Each cell has one k-point. For the same spin density a coupling goes as 1/S. Against measured couplings, HSE06's median error in size was 7% for nuclei other than transition-metal guests' own, which passed our check, and 39% for those, which missed it: d³ and d⁵ ions were too small, and the d⁷ and d⁸ ions of Co, Ni and Cu too large."], "members": [{"member": "Al_Si, S = 1/2", "HSE06": -9.31, "DD-PBE0": -9.26, "r²SCAN": -9.14, "PBEsol": -7.6}, {"member": "B_Si, S = 1/2", "note": "the PAW file's error in its metal's a is large; perhaps not the lowest state", "HSE06": -15.3, "DD-PBE0": -15.4, "r²SCAN": -15.7, "PBEsol": -14.0}, {"member": "F_O, S = 1/2", "note": "the PAW file's error in its metal's a is large", "HSE06": 9.81, "DD-PBE0": 9.67, "r²SCAN": 10.8, "PBEsol": 13.9}, {"member": "La_Hf, S = 1/2", "HSE06": -17.9, "DD-PBE0": -18.2, "r²SCAN": -16.7, "PBEsol": -13.0}, {"member": "N_O, S = 1/2", "HSE06": -17.2, "DD-PBE0": -17.4, "r²SCAN": -18.0, "PBEsol": -15.0}, {"member": "P_Si, S = 1/2", "note": "the PAW file's error in its metal's a is large", "HSE06": 4.14, "DD-PBE0": 4.13, "r²SCAN": 4.02, "PBEsol": 5.01}, {"member": "Y_Hf, S = 1/2", "HSE06": -7.71, "DD-PBE0": -7.66, "r²SCAN": -7.12, "PBEsol": -5.29}], "agreement": {"margin": 1.0, "all methods": {"on_each_member's_sign": {"agree": 7, "disagree": 0}, "on_each_pair's_order": {"agree": 18, "disagree": 0, "too_close_to_tell": 3}}, "DD-PBE0 against HSE06": {"on_each_member's_sign": {"agree": 7, "disagree": 0}, "on_each_pair's_order": {"agree": 20, "disagree": 0, "too_close_to_tell": 1}, "mean_difference": -0.0929, "mean_absolute_difference_as_percent_of_the_mean_size": 1.0, "mean_absolute_difference_in_changes_between_members_as_percent_of_their_mean_size": 1.3}, "r²SCAN against HSE06": {"on_each_member's_sign": {"agree": 7, "disagree": 0}, "on_each_pair's_order": {"agree": 19, "disagree": 0, "too_close_to_tell": 2}, "mean_difference": 0.233, "mean_absolute_difference_as_percent_of_the_mean_size": 5.2, "mean_absolute_difference_in_changes_between_members_as_percent_of_their_mean_size": 7.1}, "PBEsol against HSE06": {"on_each_member's_sign": {"agree": 7, "disagree": 0}, "on_each_pair's_order": {"agree": 18, "disagree": 0, "too_close_to_tell": 3}, "mean_difference": 2.5, "mean_absolute_difference_as_percent_of_the_mean_size": 21.5, "mean_absolute_difference_in_changes_between_members_as_percent_of_their_mean_size": 13.8}}}, {"quantity": "the principal hyperfine coupling of ¹⁷O, for the shell and along the axis where it's largest in HSE06, in MHz", "methods_and_checks": ["These are calculated by DFT in VASP, in HSE06, a dielectric-dependent PBE0, r²SCAN and PBEsol, all at HSE06's static structure, with no spin–orbit coupling. Even in the hybrids, a small isotropic part can be off by tens of per cent or more for that reason, as each record's tests on radicals show. Each cell has one k-point. For the same spin density a coupling goes as 1/S. Against measured couplings, HSE06's median error in size was 7% for nuclei other than transition-metal guests' own, which passed our check, and 39% for those, which missed it: d³ and d⁵ ions were too small, and the d⁷ and d⁸ ions of Co, Ni and Cu too large."], "members": [{"member": "Al_Si, S = 1/2", "HSE06": -308.0, "DD-PBE0": -313.0, "r²SCAN": -314.0, "PBEsol": -175.0}, {"member": "B_Si, S = 1/2", "note": "the PAW file's error in its metal's a is large; perhaps not the lowest state", "HSE06": -309.0, "DD-PBE0": -312.0, "r²SCAN": -354.0, "PBEsol": -242.0}, {"member": "F_O, S = 1/2", "note": "the PAW file's error in its metal's a is large", "HSE06": 8.94, "DD-PBE0": 8.78, "r²SCAN": 6.77, "PBEsol": 10.2}, {"member": "H_i, S = 1/2", "note": "the PAW file's error in its metal's a is large", "HSE06": 8.92, "DD-PBE0": 8.73, "r²SCAN": 6.37, "PBEsol": 10.8}, {"member": "La_Hf, S = 1/2", "HSE06": -253.0, "DD-PBE0": -257.0, "r²SCAN": -261.0, "PBEsol": -186.0}, {"member": "N_O, S = 1/2", "HSE06": -12.5, "DD-PBE0": -12.4, "r²SCAN": -14.3, "PBEsol": -13.2}, {"member": "P_Si, S = 1/2", "note": "the PAW file's error in its metal's a is large", "HSE06": -15.0, "DD-PBE0": -14.9, "r²SCAN": -17.9, "PBEsol": -19.1}, {"member": "Y_Hf, S = 1/2", "HSE06": -234.0, "DD-PBE0": -237.0, "r²SCAN": -238.0, "PBEsol": -168.0}], "agreement": {"margin": 1.0, "all methods": {"on_each_member's_sign": {"agree": 8, "disagree": 0}, "on_each_pair's_order": {"agree": 25, "disagree": 1, "too_close_to_tell": 2}}, "DD-PBE0 against HSE06": {"on_each_member's_sign": {"agree": 8, "disagree": 0}, "on_each_pair's_order": {"agree": 26, "disagree": 0, "too_close_to_tell": 2}, "mean_difference": -1.89, "mean_absolute_difference_as_percent_of_the_mean_size": 1.4, "mean_absolute_difference_in_changes_between_members_as_percent_of_their_mean_size": 1.4}, "r²SCAN against HSE06": {"on_each_member's_sign": {"agree": 8, "disagree": 0}, "on_each_pair's_order": {"agree": 26, "disagree": 0, "too_close_to_tell": 2}, "mean_difference": -9.05, "mean_absolute_difference_as_percent_of_the_mean_size": 6.3, "mean_absolute_difference_in_changes_between_members_as_percent_of_their_mean_size": 7.2}, "PBEsol against HSE06": {"on_each_member's_sign": {"agree": 8, "disagree": 0}, "on_each_pair's_order": {"agree": 25, "disagree": 1, "too_close_to_tell": 2}, "mean_difference": 41.4, "mean_absolute_difference_as_percent_of_the_mean_size": 29.7, "mean_absolute_difference_in_changes_between_members_as_percent_of_their_mean_size": 32.8}}}, {"quantity": "the principal hyperfine coupling of ²⁹Si, for the shell and along the axis where it's largest in HSE06, in MHz", "methods_and_checks": ["These are calculated by DFT in VASP, in HSE06, a dielectric-dependent PBE0, r²SCAN and PBEsol, all at HSE06's static structure, with no spin–orbit coupling. Even in the hybrids, a small isotropic part can be off by tens of per cent or more for that reason, as each record's tests on radicals show. Each cell has one k-point. For the same spin density a coupling goes as 1/S. Against measured couplings, HSE06's median error in size was 7% for nuclei other than transition-metal guests' own, which passed our check, and 39% for those, which missed it: d³ and d⁵ ions were too small, and the d⁷ and d⁸ ions of Co, Ni and Cu too large."], "members": [{"member": "Al_Si, S = 1/2", "HSE06": 2.59, "DD-PBE0": 2.47, "r²SCAN": 4.14, "PBEsol": 4.62}, {"member": "B_Si, S = 1/2", "note": "the PAW file's error in its metal's a is large; perhaps not the lowest state", "HSE06": 1.98, "DD-PBE0": 1.93, "r²SCAN": 2.75, "PBEsol": 3.72}, {"member": "F_O, S = 1/2", "note": "the PAW file's error in its metal's a is large", "HSE06": -6.83, "DD-PBE0": -6.69, "r²SCAN": -8.38, "PBEsol": -9.96}, {"member": "H_i, S = 1/2", "note": "the PAW file's error in its metal's a is large", "HSE06": -2.15, "DD-PBE0": -2.1, "r²SCAN": -2.81, "PBEsol": -3.5}, {"member": "La_Hf, S = 1/2", "HSE06": 27.3, "DD-PBE0": 27.8, "r²SCAN": 26.5, "PBEsol": 20.8}, {"member": "N_O, S = 1/2", "HSE06": 34.8, "DD-PBE0": 35.1, "r²SCAN": 36.2, "PBEsol": 31.1}, {"member": "P_Si, S = 1/2", "note": "the PAW file's error in its metal's a is large", "HSE06": -5.62, "DD-PBE0": -5.49, "r²SCAN": -7.31, "PBEsol": -9.08}, {"member": "Y_Hf, S = 1/2", "HSE06": 19.5, "DD-PBE0": 19.7, "r²SCAN": 20.2, "PBEsol": 16.3}], "agreement": {"margin": 1.0, "all methods": {"on_each_member's_sign": {"agree": 8, "disagree": 0}, "on_each_pair's_order": {"agree": 26, "disagree": 0, "too_close_to_tell": 2}}, "DD-PBE0 against HSE06": {"on_each_member's_sign": {"agree": 8, "disagree": 0}, "on_each_pair's_order": {"agree": 27, "disagree": 0, "too_close_to_tell": 1}, "mean_difference": 0.144, "mean_absolute_difference_as_percent_of_the_mean_size": 1.5, "mean_absolute_difference_in_changes_between_members_as_percent_of_their_mean_size": 1.3}, "r²SCAN against HSE06": {"on_each_member's_sign": {"agree": 8, "disagree": 0}, "on_each_pair's_order": {"agree": 27, "disagree": 0, "too_close_to_tell": 1}, "mean_difference": -0.035, "mean_absolute_difference_as_percent_of_the_mean_size": 9.1, "mean_absolute_difference_in_changes_between_members_as_percent_of_their_mean_size": 8.3}, "PBEsol against HSE06": {"on_each_member's_sign": {"agree": 8, "disagree": 0}, "on_each_pair's_order": {"agree": 26, "disagree": 0, "too_close_to_tell": 2}, "mean_difference": -2.2, "mean_absolute_difference_as_percent_of_the_mean_size": 24.9, "mean_absolute_difference_in_changes_between_members_as_percent_of_their_mean_size": 17.9}}}]}